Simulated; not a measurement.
{"formula": "Fr2SrF4", "space_group": "I4/mmm", "property": "effective masses", "method": {"name": "r²SCAN without spin–orbit coupling or phonons, as the bare bands' conductivity masses, averaged over each edge's carriers at 300 K", "program": "The DFT code and BoltzTraP2 26.3.1"}, "notes": ["A carrier's mass is the harmonic mean over directions.", "The distance to the next band is the least at one k-point, among the states within 0.1 eV of the edge.", "Spin–orbit coupling on its heavy atoms can change the masses markedly.", "Coordinates of k are in the reciprocal axes of the conventional cell.", "The remaining notes are on the crystal's structure and ground state.", "Nearly all the compounds of Fr from which the hull is built are copies of like elements' compounds, so a missing competing phase is likelier than usual.", "The gap of a halide in r²SCAN is typically 25 to 35% too narrow, by our tests.", "With spin–orbit coupling a gap in r²SCAN is usually too narrow, so it needn't be nearer the real one than the gap without."], "caution": "Some of these results are doubtful; see the notes after them.", "structure": {"cell": {"a": 4.756, "c": 15.302}, "sites": [["Fr", "4e", 0, 0, 0.3509], ["Sr", "2a", 0, 0, 0], ["F", "4c", 0, 0.5, 0], ["F", "4e", 0, 0, 0.1572]], "relaxed_in": "r²SCAN", "starting_structure": "a guess, made by putting other elements into another crystal's structure, with its cell estimated from like compounds, by learned potentials and a fit to DFT's volumes"}, "values": {"electron_mass_mₑ": 0.42, "electron_masses_by_direction_mₑ": {"in the ab plane": 0.4, "along c": 0.46}, "electron_density_of_states_mass_mₑ": 0.41, "effective_density_of_conduction_states_at_300_K_per_cm3": 6.6e+18, "conduction_bottom_at": "Γ", "distance_to_the_next_conduction_band_eV": 1.47, "hole_mass_mₑ": 9.9, "hole_masses_by_direction_mₑ": {"in the ab plane": 27, "along c": 4.3}, "hole_density_of_states_mass_mₑ": 13, "effective_density_of_valence_states_at_300_K_per_cm3": 1.1e+21, "valence_top_at": "zone-boundary point k = (0, 0, 1)", "distance_to_the_next_valence_band_eV": 0.0}, "ground_state": {"method": "r²SCAN", "program": "dft", "energy_above_hull_meV_per_atom": 7, "magnetic_order": "none"}, "notes_on_the_results": {"on_the_method": {"known_error": "We have no test on bands as narrow as its holes', whose masses depend strongly on the functional, and whose real carriers often hop as small polarons, while in our tests the electrons' masses of 12 semiconductors were 8% off HSE06's."}}, "run_times": {"this_property": ["r²SCAN single point with band energies, 4 runs (7 atoms, 75 k-points): from 11 s (bands at 25 k-points) to 38 s (bands at 190 k-points) on 4 vCPUs (Intel Xeon), summing to 95 s.", "r²SCAN single point with band energies, 2 runs (7 atoms, 75 k-points, bands at 320 k-points): 12 to 17 s each on 16 vCPUs (Intel Xeon).", "BoltzTraP2, band interpolation and Boltzmann transport (7 atoms, 6 bands, 376 irreducible k-points): 13 s on 4 vCPUs (AMD EPYC).", "Together these used 15 vCPU-minutes."]}}